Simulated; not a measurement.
{"series": "Local modes of Ga_Al–Si_Al(-1) across hosts", "what_changes": "the host", "about": "These values are gathered from the members' own records, and the series may have further members that aren't given here. A pair of members is compared in the methods that have both. The methods disagree on it if two put it in opposite orders, each by more than any stated margin, and it's otherwise too close to tell if one is within that margin. Signs are counted likewise. A percentage is null where the mean size is within the margin. Agreement between methods doesn't show that they're right.", "quantities": [{"quantity": "the harmonic wavenumber of the highest local vibrational mode of the defect's light atoms and their neighbours, in cm⁻¹", "methods_and_checks": ["Plane-wave PAW DFT in VASP, by finite displacements, in cells of 64 to 224 sites. Each method relaxes the defect itself, on one fixed lattice. A mode counts as local only outside the host's phonon bands, so a defect with none may still vibrate faster than one whose mode lies in a gap between them. Another method's value is for the mode that is highest in r²SCAN, though it may not be that method's own highest. It's r²SCAN's value times their ratio, which may be from a smaller cell or fewer k-points. A small v is a vacancy. For modes of heavier atoms, r²SCAN passed a check against 45 measured lines in semiconductors, with none in an oxide. It found no mode for one. Its harmonic values of the rest were 2.0% off on average and 9% at worst, and its changes between defects in one host were 8% off, with the right sign in 269 of the 270 that were over 3%. HSE06 was about 2% off, and PBEsol and RPBE 3 to 4% too low."], "members": [{"member": "wurtzite AlN", "note": "In r²SCAN it lies 11% above the host's phonon bands. The light atom with the largest share is Si (20%), which is nearest to N at 1.68 Å and N at 1.78 Å.", "r²SCAN": 996.0, "HSE06": 998.0, "PBEsol": 975.0, "RPBE": 991.0}, {"member": "α-Al₂O₃", "note": "In r²SCAN no such mode was found."}, {"member": "θ-Al₂O₃", "note": "In r²SCAN it lies 10% above the host's phonon bands. The light atom with the largest share is Si (11%), which is nearest to O at 1.65 Å and O at 1.73 Å.", "r²SCAN": 1052.0, "HSE06": 1052.0, "PBEsol": 1021.0, "RPBE": 1028.0}], "agreement": {"margin": 10.0, "all methods": {"on_each_member's_sign": {"agree": 2, "disagree": 0}, "on_each_pair's_order": {"agree": 1, "disagree": 0}}, "HSE06 against r²SCAN": {"on_each_member's_sign": {"agree": 2, "disagree": 0}, "on_each_pair's_order": {"agree": 1, "disagree": 0}, "mean_difference": 1.0, "mean_absolute_difference_as_percent_of_the_mean_size": 0.1, "mean_absolute_difference_in_changes_between_members_as_percent_of_their_mean_size": 3.6}, "PBEsol against r²SCAN": {"on_each_member's_sign": {"agree": 2, "disagree": 0}, "on_each_pair's_order": {"agree": 1, "disagree": 0}, "mean_difference": -26.0, "mean_absolute_difference_as_percent_of_the_mean_size": 2.5, "mean_absolute_difference_in_changes_between_members_as_percent_of_their_mean_size": 17.9}, "RPBE against r²SCAN": {"on_each_member's_sign": {"agree": 2, "disagree": 0}, "on_each_pair's_order": {"agree": 1, "disagree": 0}, "mean_difference": -14.5, "mean_absolute_difference_as_percent_of_the_mean_size": 1.4, "mean_absolute_difference_in_changes_between_members_as_percent_of_their_mean_size": 33.9}}}]}